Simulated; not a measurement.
{"formula": "NaMg2IO6", "space_group": "Pnnm", "property": "band gap", "method": {"name": "HSE06, without phonons or spin–orbit coupling, but for the values that name the coupling", "program": "dft", "known_error": "In our tests on crystals other than halides to which it gave 4 to 6 eV, HSE06 missed 14 measured band gaps by 0.4 eV on average, nearly always too narrow, and 28 edges of absorption by as much, either way."}, "notes": ["The change that spin–orbit coupling makes to the gap is from HSE06 made self-consistent with it."], "structure": {"cell": {"a": 5.214, "b": 5.381, "c": 8.169}, "sites": [["Na", "2a", 0, 0, 0], ["Mg", "4f", 0, 0.5, 0.2059], ["I", "2b", 0, 0, 0.5], ["O", "4g", 0.1913, 0.3342, 0], ["O", "8h", 0.1479, 0.2068, 0.3373]], "relaxed_in": "r²SCAN", "starting_structure": "a guess, made by putting other elements into another crystal's structure, and relaxing or resizing it with learned potentials"}, "values": {"band_gap_eV": 4.47, "gap_type": "direct", "valence_top_at": "Γ", "conduction_bottom_at": "Γ", "least_direct_gap_eV": 4.47, "band_gap_with_spin_orbit_eV": 4.48, "least_direct_gap_with_spin_orbit_eV": 4.48}, "ground_state": {"method": "r²SCAN", "program": "dft", "energy_above_hull_meV_per_atom": 0, "band_gap_eV": 3.31, "band_gap_with_spin_orbit_eV": 3.32, "magnetic_order": "none"}, "run_times": {"this_property": ["HSE06 single point with band energies (20 atoms, 24 k-points, bands at 4 k-points): 15 s on 16 vCPUs (AMD EPYC).", "HSE06 single point (20 atoms, 18 k-points): 10 s on 16 vCPUs (AMD EPYC).", "HSE06+SOC single point (20 atoms, 18 k-points): 47 s on 16 vCPUs (AMD EPYC).", "Together these used 19 vCPU-minutes."]}}